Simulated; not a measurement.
{"property": "local vibrational modes of a defect", "host": "litharge-type SnO", "formula": "SnO", "defect": "an interstitial H paired with an interstitial H", "symbol": "H_i–H_i", "charge": "0", "space_group_of_the_host": "P4/nmm", "series": ["Local modes of an interstitial H paired with another defect, in litharge-type SnO", "Local modes of H_i–H_i in litharge-type SnO, by charge", "Local modes of H_i–H_i(0) across hosts"], "method": "Every value is calculated by DFT, and not measured, in the plane-wave PAW program VASP 6.6.1, and is in the meta-GGA r²SCAN unless it's under another method's name. The cell has 72 sites, on the lattice of r²SCAN in our DFT code, with one mean-value k-point, a cutoff of 500 eV and the PAW files H_GW, O_GW_new and Sn_d. Each run began with a rough one in PBEsol. The form and spin that it starts from were the lowest at this charge in HSE06, in a search of many sites, shapes and spins in our DFT code, on an earlier build, in which this charge is stable for some Fermi levels. That leaves out states whose carrier spreads into the host's bands. Such a search misses a lower form in about 4% of cases. r²SCAN relaxed that start, and moved each light atom (H#2 and H#1) by ±0.02 Å along three axes. The other force constants began as the perfect supercell's in r²SCAN, with guessed springs for new bonds. Those that a local mode needs were then calculated, by further moves along it, until at least 95% of it lay along calculated moves. That analysis is by our own code. To compare methods, the screened hybrid HSE06 and the GGAs PBEsol and RPBE were each set to relax the defect in that cell, and to move it there along the highest of those modes, up to three (only the highest of a degenerate set), allowing for a small change in their shape. All keep that one lattice. Each method's own would change its values. A stretch's anharmonic levels solve Schrödinger's equation on r²SCAN's curve along that mode alone. That leaves out its coupling to bends, rotation and the neighbours' own motion, which matters most for H between two atoms or in a strong hydrogen bond. There is no dispersion term, spin–orbit coupling, temperature or zero-point expansion of the lattice.", "lab_check": "For modes of H, r²SCAN passed a check against 43 measured lines, mostly stretches, in Si, Ge, III–V and II–VI compounds and oxides. Taking the anharmonic fundamental where one is given, it was 3.3% off on average and 12% at worst, and its changes between defects in one host were 15% off, with the right sign in all 61 that were over 3%. Ten of those stretches have only a harmonic value, which was 5% too high on average. With the same anharmonic shifts, HSE06 was about 4% off (mostly too high), PBEsol 6% (mostly too low) and RPBE 3%. Over both H and heavier atoms, 45 isotope shifts were 4.6% off. Most of the measured lines were read in abstracts, reviews and tables, and no mode in a gap of the host's bands was among them.", "known_error": "In 95 defects in oxides, nitrides and other crystals with wide gaps, a cell of about twice this size changed local modes by 0.5% on average and 2.6% at most, but for one that relaxed otherwise. A 2×2×2 k-mesh changed those of about 120 defects by 0.2% on average and 3% at most. Harder PAW files at 950 eV changed 115 defects' modes by 0.5% on average and 7% at most. Moving every atom changed three defects' by at most 0.2%. A mode near a band's edge can count as local in one cell and not in another, and one can be missed if it's weakly localised, above all in a gap, or if it lies mostly on a displaced neighbour. Under 1,000 cm⁻¹ HSE06's values, which come from its forces, are now and then rough. ", "definitions": "A local mode here lies outside the perfect crystal's phonon bands (over 1% above their top, or in a gap and 2.5% clear of them), and has at least 30% of its kinetic energy on the light atoms and their neighbours. The defect's other atoms may have modes of their own, which are given apart, and only where they were calculated and lie over 2% above the bands. The point group is that of the atoms within about 3 Å of the defect, to 0.05 Å. Modes that it makes degenerate are given as one, at their mean, since the cell's shape and its k-points can split them, and can lower the point group too. Wavenumbers are harmonic unless they're called anharmonic, and are for each element's commonest isotope. Whether a mode shows in infrared absorption or Raman scattering isn't calculated. A light atom's force constants and own wavenumbers are with every other atom held, along its three principal axes, and aren't lines of a spectrum. Its quartiles are those of the wavenumbers among which its kinetic energy along that axis is shared once all atoms move. Inside the host's bands these are rough, since they rest mostly on the perfect crystal's force constants, and are no sharp lines. A small v is a vacancy.", "notes": ["The perfect host's force constants were calculated with the PAW file Sn_d_GW in place of Sn_d."], "structure_in_r²SCAN": {"shape": "One H lies between the sites, with 1 H at 0.75 Å and 1 Sn at 2.27 Å. One H lies between the sites, with 1 H at 0.75 Å, 4 O at 2.27 to 2.29 Å and 5 Sn at 2.37 to 2.69 Å. Those two atoms are 0.75 Å apart.", "point_group": "C4v", "atoms_Å": {"H#1": "0.000 0.000 0.000", "H#2": "-0.012 0.003 0.753", "O#3": "-1.933 0.017 1.964", "O#4": "1.927 0.005 1.974", "O#5": "0.009 1.934 1.965", "O#6": "-0.006 -1.917 1.972"}, "largest_force_left_eV/Å": 0.008}, "electrons_in_r²SCAN": {"net_spin_μB": 0, "least_gap_within_one_spin_at_the_k_point_eV": 0.92, "energies_of_other_net_spins_above_it_unrelaxed_eV": {"2 μB": 0.88}}, "top_of_the_host's_phonon_bands_in_r²SCAN": "535 cm⁻¹, from the force constants of a perfect cell of 120 sites. Those lack the long-range field of the longest longitudinal optical waves, which may lie higher, or in a gap. Without that field a gap among the optical bands can also close, and a mode in it then isn't listed.", "local_modes": [{"r²SCAN_wavenumber_cm⁻¹": 4066, "degeneracy": 1, "lies": "660% above the host's phonon bands", "motion": "It mainly stretches H#1–H#2.", "shares_of_its_kinetic_energy": {"H#2": 0.53, "H#1": 0.47}, "moves_for_a_longest_of_1": {"H#1": "0.02 0.00 -0.95", "H#2": "-0.02 0.00 1.00"}, "changes_of_bonds_with_those_moves": {"H#1–H#2": 1.95}, "direction_of_H#2's_move": "1° from the c axis", "isotopes_in_r²SCAN": [{"change": "D in place of H at H#2 and H#1", "wavenumber_cm⁻¹": 2876, "shift_cm⁻¹": -1189.7, "ratio_of_H's_to_D's": 1.414}], "anharmonic_in_r²SCAN": {"fundamental_cm⁻¹": 3773, "change_from_the_harmonic_%": -7.2, "first_overtone_cm⁻¹": 7244, "fundamental_with_D_cm⁻¹": 2731, "ratio_of_H's_to_D's": 1.382, "change_in_H#1–H#2_in_Å_and_energy_in_eV": ["-0.326 4.202", "-0.163 0.617", "0.000 0.000", "0.163 0.287", "0.326 0.835", "0.490 1.397", "0.653 1.899"], "notes": ["Of the terms that are left out, the neighbours' giving way to its mean pull would by itself lower it by roughly 1%."]}, "by_method_cm⁻¹": {"r²SCAN": 4066, "HSE06": 4119, "PBEsol": 3808, "RPBE": 4041}, "methods'_range_as_%_of_their_mean": 7.8}, {"r²SCAN_wavenumber_cm⁻¹": 851, "degeneracy": 1, "lies": "59% above the host's phonon bands", "motion": "The H₂ molecule mainly rattles as a whole.", "shares_of_its_kinetic_energy": {"H#1": 0.52, "H#2": 0.46}, "moves_for_a_longest_of_1": {"H#1": "0.02 0.01 -1.00", "H#2": "0.00 0.00 -0.95"}, "direction_of_H#1's_move": "1° from the c axis", "isotopes_in_r²SCAN": [{"change": "D in place of H at H#2 and H#1", "wavenumber_cm⁻¹": 610, "shift_cm⁻¹": -241.1, "ratio_of_H's_to_D's": 1.396}], "anharmonic_in_r²SCAN": {"fundamental_cm⁻¹": "not given, as the stretch pulls on the neighbours too hard for one coordinate to describe it, which makes its harmonic value rough too", "change_in_H#2–H#1_in_Å_and_energy_in_eV": ["-0.030 0.814", "-0.020 0.344", "-0.010 0.084", "0.000 0.000", "0.010 0.089", "0.020 0.386"]}, "by_method_cm⁻¹": {"r²SCAN": 851, "HSE06": 868, "PBEsol": 829, "RPBE": 859}, "methods'_range_as_%_of_their_mean": 4.6}, {"r²SCAN_wavenumber_cm⁻¹": 580, "degeneracy": 2, "split_in_this_cell_into_cm⁻¹": [583, 578], "lies": "9% above the host's phonon bands", "motion": "The H₂ molecule mainly rattles as a whole.", "shares_of_its_kinetic_energy": {"H#1": 0.52, "H#2": 0.27, "O#6": 0.05, "O#5": 0.05, "O#3": 0.04, "O#4": 0.04}, "isotopes_in_r²SCAN": [{"change": "D in place of H at H#2 and H#1", "no_value": "It then mixes with other modes, or no longer counts as local."}], "by_method_cm⁻¹": {"r²SCAN": 583, "HSE06": 569, "PBEsol": 556, "RPBE": 570}, "methods'_range_as_%_of_their_mean": 4.8}], "light_atoms_in_r²SCAN": [{"atom": "H#2", "neighbours_Å": {"H#1": 0.753}, "principal_axes": [{"axis": "-0.02 0.00 1.00", "force_constant_eV/Å²": 33.5, "own_wavenumber_cm⁻¹": 3008}, {"axis": "0.53 -0.85 0.01", "force_constant_eV/Å²": 0.89, "own_wavenumber_cm⁻¹": 491}, {"axis": "0.85 0.53 0.01", "force_constant_eV/Å²": 0.89, "own_wavenumber_cm⁻¹": 489}], "harmonic_zero_point_energy_saved_by_D_meV": 62}, {"atom": "H#1", "neighbours_Å": {"H#2": 0.753}, "principal_axes": [{"axis": "-0.02 0.00 1.00", "force_constant_eV/Å²": 30.4, "own_wavenumber_cm⁻¹": 2863}, {"axis": "-0.72 -0.69 -0.01"}, {"axis": "-0.69 0.72 -0.01"}], "harmonic_zero_point_energy_saved_by_D_meV": 60}], "bonds_by_method_Å": {"H#1–H#2": {"r²SCAN": 0.753, "HSE06": 0.754, "PBEsol": 0.78, "RPBE": 0.755}}, "host_crystal": {"primitive_cell_Å": ["3.8079 0.0000 0.0000", "0.0000 3.8079 0.0000", "0.0000 0.0000 4.9387"], "supercell_matrices": {"72 sites": [[-1, 1, -2], [3, 0, 0], [-1, -3, 0]]}}, "run_times": ["r²SCAN relaxation, force constants and local modes, in VASP, in the small cell (74 atoms): 5,718 s on 16 vCPUs (Intel Xeon).", "HSE06 relaxation and displacements, in VASP, in the small cell (74 atoms): 4,633 s on 32 vCPUs (AMD EPYC).", "PBEsol relaxation and displacements, in VASP, in the small cell (74 atoms): 823 s on 16 vCPUs (Intel Xeon).", "RPBE relaxation and displacements, in VASP, in the small cell (74 atoms): 935 s on 16 vCPUs (Intel Xeon).", "r²SCAN single point at another spin, in VASP, in the small cell (74 atoms): 313 s on 16 vCPUs (Intel Xeon)."]}